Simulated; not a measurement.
{"material": "Pnma GaO₂H(100) on Immm CsO(010)", "family": "junctions of semiconductors and insulators", "design": {"substrate": "CsO", "film": "GaO2H", "fit": 1}, "method": "One abrupt interface between two stoichiometric slabs in vacuum, at 0 K, with the film strained to the substrate. Indices are on the axes of each space group's standard setting. Each crystal was relaxed beforehand in r²SCAN+rVV10 in VASP. The learned potential PET-MAD ranked its faces and endings, and with D3 chose the arrangement, and but for magnetic metals and some other magnets set the film's thinning and inner displacements and each slab's far face, which DFT holds as they are. r²SCAN+rVV10 in our DFT code (PAW, 480 eV, dipole correction) relaxed up to 6 Å on each side of the interface, and the same atoms of each slab alone, for up to three pairs of endings. The values are those of the pair with the highest work of separation less the cost of its two cuts, which is the potential's less what the bare slabs gain in DFT. Band edges are those of the unstrained bulk crystals in HSE06, plus any spin–orbit shift from r²SCAN in VASP, lined up by the atoms' potentials in each slab's middle, and followed to the interface along any field there.", "check_against_measurements": {"summary": "The valence offsets were compared with published measurements on 103 pairs, whatever face was measured, and the conduction offsets on 40, many of them derived from measured gaps. They were 0.91 and 0.93 eV off (root mean square). Half of the valence offsets were within 0.38 eV, but 19 missed by over 1 eV, and the worst by 3.9 eV. Sorted afterwards, those with a face that is said to be made neutral by a partly filled plane, or with a warning of a field, did no better than predicting no change, and those with a gap of over 6 eV were about 1.2 eV off. The work and the dipole are unchecked. About a fifth of the library was added after this comparison: most of its magnets, ordered alloys and semimetals, every crystal of over 24 atoms, and those with Pr, Nd or a noble gas.", "properties": {"valence offset": {"bar": "missed, with a mean error in a change of 0.92 eV, against a bar of 0.35 and 1.76 for predicting no change", "least_change_taken_as_resolved": "0.95 eV"}, "conduction offset": {"bar": "missed, with a mean error in a change of 0.70 eV, against a bar of 0.35 and 1.42 for predicting no change", "least_change_taken_as_resolved": "0.95 eV"}}}, "known_limit": "Our DFT code often warns that a k-mesh, which is shifted off Γ, lacks the crystal's symmetry. For 107 bulk crystals with that warning, the HSE06 gaps were within 0.1 eV of VASP's. Its effect on the slabs is untested.", "warnings": ["Nothing tests how far the two crystals would react in time, or whether this interface could be grown. Other faces, endings or oxygen contents can give very different values."], "substrate": {"formula": "CsO", "space_group": "Immm", "lattice_lengths_A": [4.281, 6.384, 7.485], "face": "(010)", "cells_in_the_ending": 1, "outer_planes_before_relaxing": "O, Cs₂ at 0.8 Å, O at 1.5 Å", "on_the_relaxed_bare_face": "each element's outermost atom lies at a depth of 0.0 Å for O and 0.6 Å for Cs", "hse06_gap_eV": 3.23, "r2scan_rvv10_gap_without_spin_orbit_coupling_eV": 2.08, "spin_orbit_coupling_included": true, "bare_ionisation_energy_eV": 3.23, "bare_electron_affinity_eV": -0.0}, "film": {"formula": "GaO2H", "space_group": "Pnma", "lattice_lengths_A": [9.763, 2.968, 4.479], "face": "(100)", "cells_in_the_ending": 1, "outer_planes_before_relaxing": "O, H at 0.3 Å, Ga at 0.8 Å, O at 1.3 Å", "on_the_relaxed_bare_face": "each element's outermost atom lies at a depth of 0.0 Å for O, 0.2 Å for H and 1.0 Å for Ga", "note": "The lattice lengths are the unstrained crystal's, and the bare levels the strained film's.", "hse06_gap_eV": 5.52, "r2scan_rvv10_gap_without_spin_orbit_coupling_eV": 4.35, "spin_orbit_coupling_included": true, "bare_ionisation_energy_eV": 8.79, "bare_electron_affinity_eV": 3.27}, "fit": "5 cells of GaO₂H(100) on 2 of CsO(010), with [001] along [100], in 64.1 Å² and 208 atoms; the film is strained by +0.9% and −4.4% in the plane and +1.5% along its normal", "values": {"valence_offset_eV": -4.33, "conduction_offset_eV": -2.04, "work_of_separation_J_per_m2": 0.36, "shortest_distance_across_A": 2.97, "interface_dipole_eV": 1.23, "alignment": "staggered (type II), with the lower conduction edge in GaO₂H and the higher valence edge in CsO"}, "standard_errors": {}, "definitions": {"valence_offset_eV": "The film's valence edge less the substrate's.", "conduction_offset_eV": "The film's conduction edge less the substrate's.", "work_of_separation_J_per_m2": "The energy to part the interface into two relaxed slabs, with the film still strained.", "shortest_distance_across_A": "The shortest distance between an atom of the substrate and one of the film.", "interface_dipole_eV": "How far joining raises the film's levels against the substrate's, from where a common vacuum level puts them."}, "search": ["the learned potential PET-MAD, with D3's dispersion, relaxed 32 placings, and has a work of separation of 0.63 J/m² for this one", "CsO ends, before relaxing and in one cell of its face, in O, Cs₂ at 0.8 Å, O at 1.5 Å", "GaO₂H ends, before relaxing and in one cell of its face, in O, H at 0.3 Å, Ga at 0.8 Å, O at 1.3 Å"], "other_endings": [], "bonding": "shortest distance across 2.97 Å (H–O, the film's atom first); contacts within 1.17 times their covalent radii and 0.7 Å of both atoms' shortest: O–Cs 9.4 per nm² at 3.08–3.50 Å", "structure": {"cell_A": [[4.281, 0.0, 0.0], [0.0, 14.969, 0.0], [0.0, 0.0, 51.84]], "symbols": "O Cs Cs O O Cs Cs O O Cs Cs O O Cs Cs O O Cs Cs O O Cs Cs O O Cs Cs O O Cs Cs O O Cs Cs O O Cs Cs O O Cs Cs O O Cs Cs O O H Ga O O Ga H O O H Ga O O Ga H O O H Ga O O Ga H O O H Ga O O Ga H O O H Ga O O Ga H O O H Ga O O Ga H O O H Ga O O Ga H O O H Ga O O Ga H O O H Ga O O Ga H O O H Ga O O Ga H O O H Ga O O Ga H O O H Ga O O Ga H O O H Ga O O Ga H O O H Ga O O Ga H O O H Ga O O Ga H O O H Ga O O Ga H O O H Ga O O Ga H O O H Ga O O Ga H O O H Ga O O Ga H O O H Ga O O Ga H O", "substrate_atoms": 48, "positions_from_the_learned_potential_A": [[4.28, 7.49, 6.66], [2.14, 1.79, 7.2], [2.14, 5.7, 7.2], [4.28, 7.48, 8.16], [2.14, 3.74, 9.69], [4.28, 5.59, 10.47], [0.0, 1.9, 10.47], [2.14, 3.74, 11.2], [0.0, 0.0, 12.89], [2.14, 1.86, 13.64], [2.14, 5.62, 13.64], [0.0, 0.0, 14.39], [2.14, 3.74, 16.08], [0.0, 5.6, 16.83], [0.0, 1.88, 16.83], [2.14, 3.74, 17.59], [0.03, 14.97, 19.23], [2.17, 1.84, 20.08], [2.15, 5.63, 20.05], [0.04, 14.97, 20.72], [2.19, 3.72, 22.32], [0.05, 5.55, 23.32], [0.06, 1.93, 23.45], [2.2, 3.76, 23.8], [4.28, 0.01, 6.66], [2.14, 9.28, 7.2], [2.14, 13.18, 7.2], [4.28, 14.96, 8.16], [2.14, 11.23, 9.69], [4.28, 13.07, 10.47], [0.0, 9.38, 10.47], [2.14, 11.23, 11.2], [0.0, 7.48, 12.89], [2.14, 9.35, 13.64], [2.14, 13.11, 13.64], [0.0, 7.48, 14.39], [2.14, 11.23, 16.08], [0.0, 13.09, 16.83], [0.0, 9.36, 16.83], [2.14, 11.23, 17.59], [0.01, 7.48, 19.22], [2.15, 9.34, 20.05], [2.18, 13.13, 20.07], [0.01, 7.48, 20.71], [2.18, 11.24, 22.32], [0.04, 13.06, 23.43], [0.04, 9.44, 23.32], [2.19, 11.23, 23.8], [1.5, 1.51, 45.18], [2.45, 1.51, 44.97], [0.7, 3.0, 44.17], [3.8, 1.51, 43.75], [1.71, 3.0, 42.58], [2.81, 1.51, 42.1], [0.55, 3.0, 41.6], [3.89, 3.0, 41.22], [2.12, 1.51, 40.16], [1.19, 1.49, 39.77], [3.21, 3.01, 39.3], [0.02, 1.52, 38.75], [2.16, 3.01, 37.67], [1.07, 1.51, 37.13], [3.33, 2.97, 36.66], [4.26, 3.0, 36.27], [1.74, 1.51, 35.2], [2.66, 1.54, 34.8], [0.65, 3.01, 34.33], [3.84, 1.51, 33.81], [1.71, 3.0, 32.72], [2.8, 1.51, 32.18], [0.53, 3.03, 31.72], [3.88, 3.01, 31.32], [2.11, 1.51, 30.23], [1.17, 1.51, 29.89], [3.19, 3.01, 29.4], [4.27, 1.51, 28.87], [2.21, 3.01, 27.71], [1.04, 1.52, 27.32], [3.52, 3.01, 26.6], [0.18, 3.0, 26.3], [1.5, 4.5, 45.18], [2.45, 4.5, 44.97], [0.7, 6.0, 44.17], [3.8, 4.5, 43.75], [1.71, 6.0, 42.58], [2.81, 4.5, 42.1], [0.55, 6.0, 41.6], [3.89, 6.0, 41.22], [2.12, 4.51, 40.16], [1.19, 4.48, 39.77], [3.21, 6.0, 39.3], [0.02, 4.51, 38.75], [2.16, 6.0, 37.67], [1.07, 4.5, 37.13], [3.33, 5.97, 36.66], [4.26, 6.0, 36.27], [1.74, 4.51, 35.2], [2.66, 4.53, 34.8], [0.65, 6.0, 34.33], [3.84, 4.5, 33.81], [1.71, 5.99, 32.72], [2.8, 4.5, 32.18], [0.53, 6.02, 31.72], [3.88, 6.0, 31.32], [2.11, 4.5, 30.23], [1.17, 4.51, 29.88], [3.18, 6.0, 29.4], [0.0, 4.51, 28.86], [2.21, 6.0, 27.7], [1.04, 4.5, 27.29], [3.52, 6.0, 26.64], [0.17, 6.01, 26.3], [1.5, 7.49, 45.18], [2.45, 7.49, 44.97], [0.7, 8.99, 44.17], [3.8, 7.49, 43.75], [1.71, 8.99, 42.58], [2.81, 7.49, 42.1], [0.55, 8.99, 41.6], [3.89, 8.99, 41.22], [2.12, 7.5, 40.16], [1.19, 7.48, 39.77], [3.21, 9.0, 39.3], [0.02, 7.5, 38.75], [2.16, 9.0, 37.67], [1.07, 7.5, 37.13], [3.33, 8.96, 36.66], [4.26, 8.99, 36.27], [1.74, 7.5, 35.2], [2.66, 7.53, 34.8], [0.65, 9.0, 34.33], [3.84, 7.5, 33.81], [1.71, 8.99, 32.72], [2.8, 7.5, 32.18], [0.53, 9.01, 31.72], [3.88, 8.99, 31.32], [2.11, 7.5, 30.24], [1.17, 7.5, 29.9], [3.18, 9.0, 29.4], [4.27, 7.5, 28.87], [2.21, 9.0, 27.7], [1.04, 7.5, 27.33], [3.52, 8.99, 26.65], [0.17, 8.99, 26.3], [1.5, 10.49, 45.18], [2.45, 10.49, 44.97], [0.7, 11.99, 44.17], [3.8, 10.49, 43.75], [1.71, 11.99, 42.58], [2.81, 10.49, 42.1], [0.55, 11.99, 41.6], [3.89, 11.99, 41.22], [2.12, 10.5, 40.16], [1.19, 10.47, 39.77], [3.21, 11.99, 39.3], [0.02, 10.5, 38.75], [2.16, 11.99, 37.67], [1.07, 10.49, 37.13], [3.33, 11.96, 36.66], [4.26, 11.99, 36.27], [1.74, 10.5, 35.2], [2.66, 10.52, 34.8], [0.65, 11.99, 34.33], [3.84, 10.49, 33.81], [1.71, 11.98, 32.72], [2.8, 10.49, 32.18], [0.53, 12.01, 31.72], [3.88, 11.99, 31.32], [2.11, 10.49, 30.23], [1.17, 10.49, 29.88], [3.19, 11.99, 29.4], [0.0, 10.49, 28.86], [2.21, 11.99, 27.71], [1.04, 10.5, 27.29], [3.52, 11.99, 26.6], [0.18, 12.0, 26.3], [1.5, 13.48, 45.18], [2.45, 13.48, 44.97], [0.7, 0.01, 44.17], [3.8, 13.48, 43.75], [1.71, 0.01, 42.58], [2.81, 13.48, 42.1], [0.55, 0.01, 41.6], [3.89, 0.01, 41.22], [2.12, 13.49, 40.16], [1.19, 13.46, 39.77], [3.21, 0.01, 39.3], [0.02, 13.49, 38.75], [2.16, 0.02, 37.67], [1.07, 13.48, 37.13], [3.33, 14.95, 36.66], [4.26, 0.01, 36.27], [1.74, 13.49, 35.2], [2.66, 13.51, 34.8], [0.65, 0.02, 34.33], [3.84, 13.48, 33.81], [1.71, 0.01, 32.72], [2.8, 13.48, 32.18], [0.53, 0.03, 31.72], [3.88, 0.01, 31.32], [2.11, 13.49, 30.23], [1.17, 13.49, 29.89], [3.18, 0.02, 29.4], [4.27, 13.49, 28.87], [2.21, 0.01, 27.69], [1.04, 13.48, 27.32], [3.54, 0.02, 26.58], [0.19, 0.02, 26.24]], "relaxed_positions_A": [[4.28, 7.49, 6.66], [2.14, 1.79, 7.2], [2.14, 5.7, 7.2], [4.28, 7.48, 8.16], [2.14, 3.74, 9.69], [4.28, 5.59, 10.47], [0.0, 1.9, 10.47], [2.14, 3.74, 11.2], [0.0, 0.0, 12.89], [2.14, 1.86, 13.64], [2.14, 5.62, 13.64], [0.0, 0.0, 14.39], [2.14, 3.74, 16.08], [0.0, 5.6, 16.83], [0.0, 1.88, 16.83], [2.14, 3.74, 17.59], [0.03, 14.97, 19.3], [2.17, 1.85, 20.06], [2.16, 5.63, 20.03], [0.03, 14.97, 20.79], [2.21, 3.74, 22.42], [0.06, 5.54, 23.25], [0.07, 1.94, 23.34], [2.21, 3.73, 23.9], [4.28, 0.01, 6.66], [2.14, 9.28, 7.2], [2.14, 13.18, 7.2], [4.28, 14.96, 8.16], [2.14, 11.23, 9.69], [4.28, 13.07, 10.47], [0.0, 9.38, 10.47], [2.14, 11.23, 11.2], [0.0, 7.48, 12.89], [2.14, 9.35, 13.64], [2.14, 13.11, 13.64], [0.0, 7.48, 14.39], [2.14, 11.23, 16.08], [0.0, 13.09, 16.83], [0.0, 9.36, 16.83], [2.14, 11.23, 17.59], [0.02, 7.49, 19.28], [2.16, 9.34, 20.03], [2.17, 13.12, 20.06], [0.02, 7.48, 20.76], [2.2, 11.24, 22.42], [0.06, 13.05, 23.33], [0.05, 9.44, 23.25], [2.2, 11.25, 23.9], [1.49, 1.51, 45.16], [2.45, 1.51, 44.95], [0.69, 3.01, 44.15], [3.8, 1.51, 43.73], [1.71, 3.01, 42.56], [2.81, 1.51, 42.08], [0.55, 3.01, 41.58], [3.89, 3.01, 41.2], [2.12, 1.52, 40.14], [1.19, 1.49, 39.75], [3.21, 3.01, 39.28], [0.02, 1.52, 38.73], [2.16, 3.01, 37.65], [1.07, 1.51, 37.11], [3.33, 2.98, 36.64], [4.26, 3.01, 36.25], [1.73, 1.52, 35.18], [2.66, 1.54, 34.78], [0.65, 3.01, 34.31], [3.84, 1.51, 33.79], [1.71, 3.0, 32.7], [2.8, 1.51, 32.16], [0.53, 3.03, 31.7], [3.88, 3.01, 31.3], [2.11, 1.51, 30.23], [1.16, 1.51, 29.88], [3.18, 3.01, 29.35], [4.28, 1.51, 28.87], [2.18, 3.01, 27.72], [1.01, 1.52, 27.28], [3.5, 3.01, 26.48], [0.19, 3.0, 26.29], [1.49, 4.5, 45.16], [2.45, 4.5, 44.95], [0.69, 6.0, 44.15], [3.8, 4.5, 43.73], [1.71, 6.0, 42.56], [2.81, 4.5, 42.08], [0.55, 6.0, 41.58], [3.89, 6.0, 41.2], [2.12, 4.51, 40.14], [1.19, 4.48, 39.75], [3.21, 6.0, 39.28], [0.02, 4.51, 38.73], [2.16, 6.0, 37.65], [1.07, 4.5, 37.11], [3.33, 5.97, 36.64], [4.26, 6.0, 36.25], [1.73, 4.51, 35.18], [2.66, 4.53, 34.78], [0.65, 6.0, 34.31], [3.84, 4.5, 33.79], [1.71, 6.0, 32.7], [2.8, 4.5, 32.16], [0.53, 6.02, 31.7], [3.88, 6.0, 31.3], [2.11, 4.51, 30.23], [1.17, 4.51, 29.86], [3.18, 6.0, 29.36], [0.0, 4.51, 28.85], [2.19, 6.0, 27.71], [1.02, 4.5, 27.25], [3.5, 6.01, 26.58], [0.17, 6.02, 26.3], [1.49, 7.49, 45.16], [2.45, 7.49, 44.95], [0.69, 8.99, 44.15], [3.8, 7.5, 43.73], [1.71, 8.99, 42.56], [2.81, 7.5, 42.08], [0.55, 8.99, 41.58], [3.89, 8.99, 41.2], [2.12, 7.5, 40.14], [1.19, 7.48, 39.75], [3.21, 9.0, 39.28], [0.02, 7.5, 38.73], [2.16, 9.0, 37.65], [1.07, 7.5, 37.11], [3.33, 8.96, 36.64], [4.26, 8.99, 36.25], [1.73, 7.5, 35.18], [2.66, 7.53, 34.78], [0.65, 9.0, 34.31], [3.84, 7.5, 33.79], [1.71, 8.99, 32.7], [2.8, 7.5, 32.16], [0.53, 9.01, 31.7], [3.88, 8.99, 31.3], [2.11, 7.5, 30.24], [1.16, 7.5, 29.89], [3.18, 9.0, 29.36], [4.28, 7.5, 28.88], [2.19, 9.0, 27.71], [1.01, 7.5, 27.3], [3.5, 8.99, 26.58], [0.17, 8.98, 26.3], [1.49, 10.49, 45.16], [2.45, 10.49, 44.95], [0.69, 11.99, 44.15], [3.8, 10.49, 43.73], [1.71, 11.99, 42.56], [2.81, 10.49, 42.08], [0.55, 11.99, 41.58], [3.89, 11.99, 41.2], [2.12, 10.5, 40.14], [1.19, 10.47, 39.75], [3.21, 11.99, 39.28], [0.02, 10.5, 38.73], [2.16, 11.99, 37.65], [1.07, 10.49, 37.11], [3.33, 11.96, 36.64], [4.26, 11.99, 36.25], [1.73, 10.5, 35.18], [2.66, 10.52, 34.78], [0.65, 11.99, 34.31], [3.84, 10.49, 33.79], [1.71, 11.98, 32.7], [2.8, 10.49, 32.16], [0.53, 12.01, 31.7], [3.88, 11.99, 31.3], [2.11, 10.49, 30.23], [1.17, 10.49, 29.86], [3.18, 11.99, 29.35], [0.01, 10.49, 28.86], [2.18, 11.99, 27.72], [1.02, 10.5, 27.25], [3.5, 11.99, 26.48], [0.18, 12.0, 26.29], [1.49, 13.48, 45.16], [2.45, 13.48, 44.95], [0.69, 0.01, 44.15], [3.8, 13.48, 43.73], [1.71, 0.01, 42.56], [2.81, 13.48, 42.08], [0.55, 0.01, 41.58], [3.89, 0.01, 41.2], [2.12, 13.49, 40.14], [1.19, 13.47, 39.75], [3.21, 0.02, 39.28], [0.02, 13.49, 38.73], [2.16, 0.02, 37.65], [1.07, 13.49, 37.11], [3.33, 14.95, 36.64], [4.26, 0.01, 36.25], [1.73, 13.49, 35.18], [2.66, 13.51, 34.78], [0.65, 0.02, 34.31], [3.84, 13.49, 33.79], [1.71, 0.01, 32.7], [2.8, 13.48, 32.16], [0.53, 0.03, 31.7], [3.88, 0.01, 31.3], [2.11, 13.49, 30.23], [1.17, 13.49, 29.88], [3.17, 0.02, 29.36], [4.28, 13.49, 28.87], [2.19, 0.02, 27.7], [1.01, 13.48, 27.28], [3.52, 0.02, 26.54], [0.18, 0.02, 26.25]], "largest_force_eV_per_A": 0.055}, "run_times": ["structure search with the learned potential PET-MAD and D3 (208 atoms): 902 s on 16 vCPUs (AMD EPYC).", "r²SCAN+rVV10 potentials and edges of a bulk crystal in our DFT code, 2 runs (4 to 16 atoms): 7 to 12 s each on 16 vCPUs (AMD EPYC, Intel Xeon).", "HSE06 band edges of a bulk crystal in our DFT code, 2 runs (4 to 16 atoms): 7 to 8 s each on 16 vCPUs (AMD EPYC).", "r²SCAN+rVV10 relaxation of a slab in our DFT code, 3 runs (48 to 208 atoms): 73 to 746 s each on 16 vCPUs (Intel Xeon).", "r²SCAN+rVV10 single point of a slab in our DFT code, 3 runs (48 to 208 atoms): 67 to 243 s each on 16 vCPUs (Intel Xeon)."]}